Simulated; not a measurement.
{"material": "Fm-3m CaF₂(110) on P4/nmm SnO(001)", "family": "junctions of semiconductors and insulators", "design": {"substrate": "SnO", "film": "CaF2", "fit": 1}, "method": "One abrupt interface between two stoichiometric slabs in vacuum, at 0 K, with the film strained to the substrate. Indices are on the axes of each space group's standard setting. Each crystal was relaxed beforehand in r²SCAN+rVV10 in VASP. The learned potential PET-MAD ranked its faces and endings, and with D3 chose the arrangement, and but for magnetic metals and some other magnets set the film's thinning and inner displacements and each slab's far face, which DFT holds as they are. r²SCAN+rVV10 in our DFT code (PAW, 480 eV, dipole correction) relaxed up to 6 Å on each side of the interface, and the same atoms of each slab alone, for up to three pairs of endings. The values are those of the pair with the highest work of separation less the cost of its two cuts, which is the potential's less what the bare slabs gain in DFT. Band edges are those of the unstrained bulk crystals in HSE06, plus any spin–orbit shift from r²SCAN in VASP, lined up by the atoms' potentials in each slab's middle, and followed to the interface along any field there.", "check_against_measurements": {"summary": "The valence offsets were compared with published measurements on 103 pairs, whatever face was measured, and the conduction offsets on 40, many of them derived from measured gaps. They were 0.91 and 0.93 eV off (root mean square). Half of the valence offsets were within 0.38 eV, but 19 missed by over 1 eV, and the worst by 3.9 eV. Sorted afterwards, those with a face that is said to be made neutral by a partly filled plane, or with a warning of a field, did no better than predicting no change, and those with a gap of over 6 eV were about 1.2 eV off. The work and the dipole are unchecked. About a fifth of the library was added after this comparison: most of its magnets, ordered alloys and semimetals, every crystal of over 24 atoms, and those with Pr, Nd or a noble gas.", "properties": {"valence offset": {"bar": "missed, with a mean error in a change of 0.92 eV, against a bar of 0.35 and 1.76 for predicting no change", "least_change_taken_as_resolved": "0.95 eV"}, "conduction offset": {"bar": "missed, with a mean error in a change of 0.70 eV, against a bar of 0.35 and 1.42 for predicting no change", "least_change_taken_as_resolved": "0.95 eV"}}}, "known_limit": "Our DFT code often warns that a k-mesh, which is shifted off Γ, lacks the crystal's symmetry. For 107 bulk crystals with that warning, the HSE06 gaps were within 0.1 eV of VASP's. Its effect on the slabs is untested.", "warnings": ["Nothing tests how far the two crystals would react in time, or whether this interface could be grown. Other faces, endings or oxygen contents can give very different values."], "caution": "Some of these results are doubtful; see the notes after them.", "substrate": {"formula": "SnO", "space_group": "P4/nmm", "lattice_lengths_A": [3.797, 3.797, 4.771], "face": "(001)", "cells_in_the_ending": 1, "outer_planes_before_relaxing": "Sn, O₂ at 1.2 Å, Sn at 2.3 Å", "on_the_relaxed_bare_face": "each element's outermost atom lies at a depth of 0.0 Å for Sn and 1.2 Å for O", "hse06_gap_eV": 0.24, "r2scan_rvv10_gap_without_spin_orbit_coupling_eV": -0.01, "spin_orbit_coupling_included": true, "bare_ionisation_energy_eV": 4.37, "bare_electron_affinity_eV": 4.13}, "film": {"formula": "CaF2", "space_group": "Fm-3m", "lattice_lengths_A": [5.427, 5.427, 5.427], "face": "(110)", "cells_in_the_ending": 1, "outer_planes_before_relaxing": "CaF₂, CaF₂ at 1.9 Å", "on_the_relaxed_bare_face": "each element's outermost atom lies at a depth of 0.0 Å for F and 0.2 Å for Ca", "note": "The lattice lengths are the unstrained crystal's, and the bare levels the strained film's.", "hse06_gap_eV": 9.49, "r2scan_rvv10_gap_without_spin_orbit_coupling_eV": 7.94, "spin_orbit_coupling_included": false, "bare_ionisation_energy_eV": 8.95, "bare_electron_affinity_eV": -0.54}, "fit": "2 cells of CaF₂(110) on 3 of SnO(001), with [1-10] along [100], in 43.3 Å² and 120 atoms; the film is strained by +5.0% and −1.1% in the plane and −1.1% along its normal", "values": {"valence_offset_eV": -4.48, "conduction_offset_eV": 4.77, "work_of_separation_J_per_m2": 0.29, "shortest_distance_across_A": 3.37, "interface_dipole_eV": 0.1, "alignment": "straddling (type I), with the lower conduction edge in SnO and the higher valence edge in SnO"}, "standard_errors": {}, "definitions": {"valence_offset_eV": "The film's valence edge less the substrate's.", "conduction_offset_eV": "The film's conduction edge less the substrate's.", "work_of_separation_J_per_m2": "The energy to part the interface into two relaxed slabs, with the film still strained.", "shortest_distance_across_A": "The shortest distance between an atom of the substrate and one of the film.", "interface_dipole_eV": "How far joining raises the film's levels against the substrate's, from where a common vacuum level puts them."}, "search": ["the learned potential PET-MAD, with D3's dispersion, relaxed 32 placings, and has a work of separation of 0.34 J/m² for this one", "SnO ends, before relaxing and in one cell of its face, in Sn, O₂ at 1.2 Å, Sn at 2.3 Å", "CaF₂ ends, before relaxing and in one cell of its face, in CaF₂, CaF₂ at 1.9 Å"], "other_endings": [], "bonding": "shortest distance across 3.37 Å (Ca–Sn, the film's atom first); contacts within 1.17 times their covalent radii and 0.7 Å of both atoms' shortest: Ca–Sn 4.6 per nm² at 3.37–3.49 Å", "structure": {"cell_A": [[3.797, 0.0, 0.0], [0.0, 11.392, 0.0], [0.0, 0.0, 56.0]], "symbols": "Sn O O Sn Sn O O Sn Sn O O Sn Sn O O Sn Sn O O Sn Sn O O Sn Sn O O Sn Sn O O Sn Sn O O Sn Sn O O Sn Sn O O Sn Sn O O Sn Sn O O Sn Sn O O Sn Sn O O Sn Ca F F Ca F F Ca F F Ca F F Ca F F Ca F F Ca F F Ca F F Ca F F Ca F F Ca F F Ca F F Ca F F Ca F F Ca F F Ca F F Ca F F Ca F F Ca F F Ca F F", "substrate_atoms": 60, "positions_from_the_learned_potential_A": [[3.79, 1.9, 7.1], [3.79, 0.0, 8.26], [1.89, 1.9, 8.26], [1.89, 0.0, 9.41], [0.0, 1.9, 12.0], [0.0, 0.0, 13.16], [1.9, 1.9, 13.16], [1.9, 0.0, 14.31], [0.0, 1.9, 16.78], [0.0, 0.0, 17.93], [1.9, 1.9, 17.93], [1.9, 0.0, 19.08], [0.0, 1.9, 21.55], [0.0, 0.0, 22.7], [1.9, 1.9, 22.7], [1.9, 0.0, 23.85], [0.02, 1.85, 26.48], [0.02, 11.38, 27.65], [1.92, 1.88, 27.62], [1.92, 11.38, 28.85], [3.79, 5.7, 7.1], [3.79, 3.8, 8.26], [1.89, 5.7, 8.26], [1.89, 3.8, 9.41], [0.0, 5.7, 12.0], [0.0, 3.8, 13.16], [1.9, 5.7, 13.16], [1.9, 3.8, 14.31], [0.0, 5.7, 16.78], [0.0, 3.8, 17.93], [1.9, 5.7, 17.93], [1.9, 3.8, 19.08], [0.0, 5.7, 21.55], [0.0, 3.8, 22.7], [1.9, 5.7, 22.7], [1.9, 3.8, 23.85], [0.02, 5.69, 26.46], [0.02, 3.79, 27.59], [1.92, 5.68, 27.61], [1.92, 3.78, 28.73], [3.79, 9.5, 7.1], [3.79, 7.6, 8.26], [1.89, 9.5, 8.26], [1.89, 7.6, 9.41], [0.0, 9.49, 12.0], [0.0, 7.59, 13.16], [1.9, 9.49, 13.16], [1.9, 7.59, 14.31], [0.0, 9.49, 16.78], [0.0, 7.59, 17.93], [1.9, 9.49, 17.93], [1.9, 7.59, 19.08], [0.0, 9.49, 21.55], [0.0, 7.59, 22.7], [1.9, 9.49, 22.7], [1.9, 7.59, 23.85], [0.02, 9.51, 26.49], [0.02, 7.58, 27.61], [1.92, 9.48, 27.62], [1.92, 7.58, 28.76], [0.08, 5.99, 48.69], [1.98, 4.67, 48.9], [1.98, 7.31, 48.89], [1.98, 8.84, 47.08], [0.09, 7.42, 46.95], [0.08, 4.55, 46.95], [0.08, 5.99, 45.05], [1.98, 4.56, 45.09], [1.98, 7.41, 45.09], [1.98, 8.84, 43.19], [0.08, 7.41, 43.19], [0.08, 4.56, 43.19], [0.08, 5.99, 41.29], [1.98, 4.56, 41.29], [1.98, 7.41, 41.29], [1.98, 8.84, 39.39], [0.08, 7.41, 39.39], [0.08, 4.56, 39.39], [0.08, 5.99, 37.49], [1.98, 4.56, 37.49], [1.98, 7.41, 37.49], [1.98, 8.84, 35.64], [0.08, 7.42, 35.59], [0.08, 4.56, 35.58], [0.08, 6.0, 33.62], [1.98, 4.59, 33.73], [1.98, 7.4, 33.73], [1.98, 8.83, 31.99], [0.08, 7.5, 31.79], [0.08, 4.5, 31.75], [0.08, 0.29, 48.69], [1.98, 10.36, 48.9], [1.98, 1.62, 48.89], [1.98, 3.14, 47.08], [0.09, 1.73, 46.95], [0.08, 10.25, 46.95], [0.08, 0.29, 45.05], [1.98, 10.26, 45.09], [1.98, 1.72, 45.09], [1.98, 3.14, 43.19], [0.08, 1.72, 43.19], [0.08, 10.26, 43.19], [0.08, 0.29, 41.29], [1.98, 10.26, 41.29], [1.98, 1.72, 41.29], [1.98, 3.14, 39.39], [0.08, 1.72, 39.39], [0.08, 10.26, 39.39], [0.08, 0.29, 37.49], [1.98, 10.26, 37.49], [1.98, 1.72, 37.49], [1.98, 3.14, 35.64], [0.08, 1.72, 35.57], [0.08, 10.26, 35.57], [0.08, 0.3, 33.6], [1.98, 10.29, 33.7], [1.98, 1.7, 33.71], [1.98, 3.16, 32.0], [0.08, 1.82, 31.72], [0.08, 10.17, 31.72]], "relaxed_positions_A": [[3.79, 1.9, 7.1], [3.79, 0.0, 8.26], [1.89, 1.9, 8.26], [1.89, 0.0, 9.41], [0.0, 1.9, 12.0], [0.0, 0.0, 13.16], [1.9, 1.9, 13.16], [1.9, 0.0, 14.31], [0.0, 1.9, 16.78], [0.0, 0.0, 17.93], [1.9, 1.9, 17.93], [1.9, 0.0, 19.08], [0.0, 1.9, 21.55], [0.0, 0.0, 22.7], [1.9, 1.9, 22.7], [1.9, 0.0, 23.85], [0.01, 1.88, 26.37], [0.01, 11.4, 27.54], [1.91, 1.91, 27.52], [1.91, 11.4, 28.72], [3.79, 5.7, 7.1], [3.79, 3.8, 8.26], [1.89, 5.7, 8.26], [1.89, 3.8, 9.41], [0.0, 5.7, 12.0], [0.0, 3.8, 13.16], [1.9, 5.7, 13.16], [1.9, 3.8, 14.31], [0.0, 5.7, 16.78], [0.0, 3.8, 17.93], [1.9, 5.7, 17.93], [1.9, 3.8, 19.08], [0.0, 5.7, 21.55], [0.0, 3.8, 22.7], [1.9, 5.7, 22.7], [1.9, 3.8, 23.85], [0.01, 5.71, 26.37], [0.01, 3.81, 27.52], [1.91, 5.71, 27.54], [1.91, 3.79, 28.64], [3.79, 9.5, 7.1], [3.79, 7.6, 8.26], [1.89, 9.5, 8.26], [1.89, 7.6, 9.41], [0.0, 9.49, 12.0], [0.0, 7.59, 13.16], [1.9, 9.49, 13.16], [1.9, 7.59, 14.31], [0.0, 9.49, 16.78], [0.0, 7.59, 17.93], [1.9, 9.49, 17.93], [1.9, 7.59, 19.08], [0.0, 9.49, 21.55], [0.0, 7.59, 22.7], [1.9, 9.49, 22.7], [1.9, 7.59, 23.85], [0.01, 9.52, 26.37], [0.01, 7.6, 27.53], [1.91, 9.5, 27.51], [1.91, 7.62, 28.67], [0.07, 5.98, 48.65], [1.97, 4.66, 48.86], [1.97, 7.31, 48.85], [1.97, 8.83, 47.04], [0.07, 7.42, 46.91], [0.07, 4.55, 46.91], [0.07, 5.98, 45.01], [1.97, 4.56, 45.05], [1.97, 7.41, 45.05], [1.97, 8.83, 43.14], [0.07, 7.41, 43.14], [0.07, 4.56, 43.14], [0.07, 5.98, 41.25], [1.97, 4.56, 41.25], [1.97, 7.41, 41.25], [1.97, 8.83, 39.35], [0.07, 7.41, 39.35], [0.07, 4.56, 39.35], [0.07, 5.98, 37.45], [1.97, 4.56, 37.45], [1.97, 7.41, 37.45], [1.97, 8.84, 35.59], [0.07, 7.42, 35.57], [0.07, 4.55, 35.57], [0.07, 5.98, 33.6], [1.97, 4.57, 33.72], [1.97, 7.39, 33.71], [1.96, 8.8, 31.95], [0.06, 7.48, 31.8], [0.07, 4.48, 31.8], [0.07, 0.29, 48.65], [1.97, 10.36, 48.86], [1.97, 1.61, 48.85], [1.97, 3.14, 47.04], [0.07, 1.72, 46.91], [0.07, 10.25, 46.91], [0.07, 0.29, 45.01], [1.97, 10.26, 45.05], [1.97, 1.71, 45.05], [1.97, 3.14, 43.14], [0.07, 1.71, 43.14], [0.07, 10.26, 43.14], [0.07, 0.29, 41.25], [1.97, 10.26, 41.25], [1.97, 1.71, 41.25], [1.97, 3.14, 39.35], [0.07, 1.71, 39.35], [0.07, 10.26, 39.35], [0.07, 0.29, 37.45], [1.97, 10.26, 37.45], [1.97, 1.71, 37.45], [1.97, 3.13, 35.59], [0.07, 1.71, 35.55], [0.07, 10.26, 35.54], [0.07, 0.28, 33.54], [1.97, 10.27, 33.67], [1.97, 1.69, 33.68], [1.97, 3.15, 31.96], [0.07, 1.81, 31.72], [0.07, 10.14, 31.72]], "largest_force_eV_per_A": 0.07}, "notes_on_the_results": {"warnings": ["r²SCAN all but closes SnO's gap, so its edges are less sure."]}, "run_times": ["structure search with the learned potential PET-MAD and D3 (120 atoms): 214 s on 16 vCPUs (AMD EPYC).", "r²SCAN+rVV10 potentials and edges of a bulk crystal in our DFT code, 2 runs (3 to 4 atoms): 7 to 9 s each on 16 vCPUs (Intel Xeon).", "HSE06 band edges of a bulk crystal in our DFT code, 2 runs (3 to 4 atoms): 5 to 8 s each on 16 vCPUs (AMD EPYC, Intel Xeon).", "r²SCAN+rVV10 relaxation of a slab in our DFT code, 3 runs (60 to 120 atoms): 47 to 262 s each on 16 vCPUs (AMD EPYC, Intel Xeon).", "r²SCAN+rVV10 single point of a slab in our DFT code, 3 runs (60 to 120 atoms): 31 to 158 s each on 16 vCPUs (AMD EPYC)."]}